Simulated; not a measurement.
{"series": "Wet etching by F⁻, with 3 further water molecules: Ge(SiH₃)–SiH₃, with H or OH on the centre", "what_changes": "the number of OH groups on the centre", "about": "These values are gathered from the members' own records, and the series may have further members that aren't given here. A pair of members is compared in the methods that have both. The methods disagree on it if two put it in opposite orders, each by more than any stated margin, and it's otherwise too close to tell if one is within that margin. Signs are counted likewise. A percentage is null where the mean size is within the margin. Agreement between methods doesn't show that they're right.", "quantities": [{"quantity": "the free-energy barrier at 25 °C, in kJ/mol, as the largest rise from the separate reactants, their complex or an intermediate", "methods_and_checks": ["Each cluster is a free molecule, whose name gives the bond that breaks after a dash, or as atoms 1 and 2 of its SMILES, and one step's rate isn't a film's etch rate. The functionals' values are def2-TZVPD single points by PySCF 2.15.1, in SMD water unless another continuum is named, on B3LYP-D4's structures, which a learned potential proposed, and with B3LYP-D4's vibrations. Any CCSD(T) is Psi4 1.11's DLPNO, with MP2's correction to the basis limit and ωB97M-V's solvation. The separate reactants are the cluster alone, and the etchant with its waters, each at 1 mol/L but for water, which is pure. Every method's barrier is along the path whose top is the lowest found by ωB97M-V, though it may start from a minimum beside that path, and every method's highest free energy is on that same path, which needn't be the lowest by the other methods. These calculations missed their check against measurements. ωB97M-V's barriers are 13 kJ/mol (17%) off on average for molecules in water, and order 49 of 53 clearly different pairs rightly, but its differences are about as far off as the measured ones are large. Against films' etch rates it's 27 kJ/mol (30%) off for Si, Ge and their compounds, and 44 (54%) too low for metals' oxides. It orders only 24 of 35 clear pairs of films rightly, and wrongly makes nitride faster than silica in dilute HF, and Ge slower than Si in H₂O₂."], "members": [{"member": "GeH₂(SiH₃)–SiH₃", "note": "Direct.", "ωB97M-V": 168.5, "PBE0-D3(BJ)": 174.1, "r²SCAN-D4": 174.2, "LC-ωPBE-D3(BJ)": 187.6, "CCSD(T)": 187.1, "ωB97M-V in C-PCM": 164.7}, {"member": "GeH(SiH₃)(OH)–SiH₃", "note": "Direct.", "ωB97M-V": 136.8, "PBE0-D3(BJ)": 139.0, "r²SCAN-D4": 134.8, "LC-ωPBE-D3(BJ)": 155.9, "ωB97M-V in C-PCM": 130.6}, {"member": "Ge(SiH₃)(OH)₂–SiH₃", "note": "Associative.", "ωB97M-V": 124.6, "PBE0-D3(BJ)": 122.4, "r²SCAN-D4": 118.3, "LC-ωPBE-D3(BJ)": 141.6, "CCSD(T)": 134.3, "ωB97M-V in C-PCM": 113.2}], "agreement": {"margin": 4.0, "all methods": {"on_each_member's_sign": {"agree": 3, "disagree": 0}, "on_each_pair's_order": {"agree": 3, "disagree": 0}}, "PBE0-D3(BJ) against ωB97M-V": {"on_each_member's_sign": {"agree": 3, "disagree": 0}, "on_each_pair's_order": {"agree": 3, "disagree": 0}, "mean_difference": 1.87, "mean_absolute_difference_as_percent_of_the_mean_size": 2.3, "mean_absolute_difference_in_changes_between_members_as_percent_of_their_mean_size": 17.8}, "r²SCAN-D4 against ωB97M-V": {"on_each_member's_sign": {"agree": 3, "disagree": 0}, "on_each_pair's_order": {"agree": 3, "disagree": 0}, "mean_difference": -0.867, "mean_absolute_difference_as_percent_of_the_mean_size": 3.3, "mean_absolute_difference_in_changes_between_members_as_percent_of_their_mean_size": 27.3}, "LC-ωPBE-D3(BJ) against ωB97M-V": {"on_each_member's_sign": {"agree": 3, "disagree": 0}, "on_each_pair's_order": {"agree": 3, "disagree": 0}, "mean_difference": 18.4, "mean_absolute_difference_as_percent_of_the_mean_size": 12.8, "mean_absolute_difference_in_changes_between_members_as_percent_of_their_mean_size": 4.8}, "ωB97M-V in C-PCM against ωB97M-V": {"on_each_member's_sign": {"agree": 3, "disagree": 0}, "on_each_pair's_order": {"agree": 3, "disagree": 0}, "mean_difference": -7.13, "mean_absolute_difference_as_percent_of_the_mean_size": 5.0, "mean_absolute_difference_in_changes_between_members_as_percent_of_their_mean_size": 17.3}, "CCSD(T) against ωB97M-V": {"on_each_member's_sign": {"agree": 2, "disagree": 0}, "on_each_pair's_order": {"agree": 1, "disagree": 0}, "mean_difference": 14.2, "mean_absolute_difference_as_percent_of_the_mean_size": 9.7, "mean_absolute_difference_in_changes_between_members_as_percent_of_their_mean_size": 20.3}}}, {"quantity": "the path's highest free energy above the separate reactants at 25 °C, in kJ/mol", "methods_and_checks": ["Each cluster is a free molecule, whose name gives the bond that breaks after a dash, or as atoms 1 and 2 of its SMILES, and one step's rate isn't a film's etch rate. The functionals' values are def2-TZVPD single points by PySCF 2.15.1, in SMD water unless another continuum is named, on B3LYP-D4's structures, which a learned potential proposed, and with B3LYP-D4's vibrations. Any CCSD(T) is Psi4 1.11's DLPNO, with MP2's correction to the basis limit and ωB97M-V's solvation. The separate reactants are the cluster alone, and the etchant with its waters, each at 1 mol/L but for water, which is pure. Every method's barrier is along the path whose top is the lowest found by ωB97M-V, though it may start from a minimum beside that path, and every method's highest free energy is on that same path, which needn't be the lowest by the other methods. These calculations missed their check against measurements. ωB97M-V's barriers are 13 kJ/mol (17%) off on average for molecules in water, and order 49 of 53 clearly different pairs rightly, but its differences are about as far off as the measured ones are large. Against films' etch rates it's 27 kJ/mol (30%) off for Si, Ge and their compounds, and 44 (54%) too low for metals' oxides. It orders only 24 of 35 clear pairs of films rightly, and wrongly makes nitride faster than silica in dilute HF, and Ge slower than Si in H₂O₂."], "members": [{"member": "GeH₂(SiH₃)–SiH₃", "ωB97M-V": 168.5, "PBE0-D3(BJ)": 174.1, "r²SCAN-D4": 174.2, "LC-ωPBE-D3(BJ)": 187.6, "CCSD(T)": 187.1, "ωB97M-V in C-PCM": 164.7}, {"member": "GeH(SiH₃)(OH)–SiH₃", "ωB97M-V": 136.8, "PBE0-D3(BJ)": 139.0, "r²SCAN-D4": 134.8, "LC-ωPBE-D3(BJ)": 155.9, "ωB97M-V in C-PCM": 130.6}, {"member": "Ge(SiH₃)(OH)₂–SiH₃", "ωB97M-V": 124.6, "PBE0-D3(BJ)": 122.4, "r²SCAN-D4": 118.3, "LC-ωPBE-D3(BJ)": 141.6, "CCSD(T)": 134.3, "ωB97M-V in C-PCM": 113.2}], "agreement": {"margin": 4.0, "all methods": {"on_each_member's_sign": {"agree": 3, "disagree": 0}, "on_each_pair's_order": {"agree": 3, "disagree": 0}}, "PBE0-D3(BJ) against ωB97M-V": {"on_each_member's_sign": {"agree": 3, "disagree": 0}, "on_each_pair's_order": {"agree": 3, "disagree": 0}, "mean_difference": 1.87, "mean_absolute_difference_as_percent_of_the_mean_size": 2.3, "mean_absolute_difference_in_changes_between_members_as_percent_of_their_mean_size": 17.8}, "r²SCAN-D4 against ωB97M-V": {"on_each_member's_sign": {"agree": 3, "disagree": 0}, "on_each_pair's_order": {"agree": 3, "disagree": 0}, "mean_difference": -0.867, "mean_absolute_difference_as_percent_of_the_mean_size": 3.3, "mean_absolute_difference_in_changes_between_members_as_percent_of_their_mean_size": 27.3}, "LC-ωPBE-D3(BJ) against ωB97M-V": {"on_each_member's_sign": {"agree": 3, "disagree": 0}, "on_each_pair's_order": {"agree": 3, "disagree": 0}, "mean_difference": 18.4, "mean_absolute_difference_as_percent_of_the_mean_size": 12.8, "mean_absolute_difference_in_changes_between_members_as_percent_of_their_mean_size": 4.8}, "ωB97M-V in C-PCM against ωB97M-V": {"on_each_member's_sign": {"agree": 3, "disagree": 0}, "on_each_pair's_order": {"agree": 3, "disagree": 0}, "mean_difference": -7.13, "mean_absolute_difference_as_percent_of_the_mean_size": 5.0, "mean_absolute_difference_in_changes_between_members_as_percent_of_their_mean_size": 17.3}, "CCSD(T) against ωB97M-V": {"on_each_member's_sign": {"agree": 2, "disagree": 0}, "on_each_pair's_order": {"agree": 1, "disagree": 0}, "mean_difference": 14.2, "mean_absolute_difference_as_percent_of_the_mean_size": 9.7, "mean_absolute_difference_in_changes_between_members_as_percent_of_their_mean_size": 20.3}}}]}